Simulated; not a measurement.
{"formula": "MgZn(SO4)2", "space_group": "P2_1/c", "property": "infrared spectrum", "method": {"name": "r²SCAN, from the harmonic vibrations at Γ and the Born charges", "program": "dft", "known_error": "In our tests of r²SCAN on 200 measured infrared and Raman lines of 41 crystals, half of the frequencies were within 1.6% and nine in ten within 7%, soft ones worst, but no intensity was compared with a measurement."}, "notes": ["By symmetry, the optical modes are 15Ag + 15Bg, seen in Raman spectra alone; and 20Au + 19Bu, seen in infrared spectra alone.", "Only a few kinds of bond are examined in naming a mode's motion, so it may also stretch others.", "The lines are at their harmonic, transverse frequencies, and a negative one is imaginary. Stability away from Γ wasn't calculated. Intensities are areas, averaged over directions and for a mole of the formula as it's written. A relative one has the largest as 100, and is null where symmetry forbids the line. Brackets give the direction of the field that is absorbed. Only the main shares of the kinetic energy are given.", "The remaining notes are on the crystal's structure and ground state.", "The gap in r²SCAN is typically 20 to 30% too narrow, by our tests."], "caution": "Some of these results are doubtful; see the notes after them.", "values": {"infrared_active_lines": 39, "strongest_line_cm-1": null, "as_calculated_for_the_unstable_structure": {"strongest_line_cm-1": 1114, "its_intensity_km_per_mol": 1779, "total_intensity_km_per_mol": 7765, "highest_polar_longitudinal_frequency_cm-1": 1274, "lines": [{"frequency_cm-1": -45, "symmetry": "Au (∥ b)", "relative_intensity": 2, "raman_active": false, "kinetic_energy": "Zn 86%"}, {"frequency_cm-1": -26, "symmetry": "Bu (⊥ b)", "relative_intensity": 5, "raman_active": false, "kinetic_energy": "Zn 76%"}, {"frequency_cm-1": 80, "symmetry": "Au (∥ b)", "relative_intensity": 0, "raman_active": false, "kinetic_energy": "O 57%, S 19%, Zn 16%"}, {"frequency_cm-1": 113, "symmetry": "Ag", "relative_intensity": null, "raman_active": true, "kinetic_energy": "O 69%, S 31%", "motion": "shifts SO₄ groups"}, {"frequency_cm-1": 114, "symmetry": "Au (∥ b)", "relative_intensity": 1, "raman_active": false, "kinetic_energy": "Zn 55%, O 31%"}, {"frequency_cm-1": 130, "symmetry": "Bu (⊥ b)", "relative_intensity": 2, "raman_active": false, "kinetic_energy": "O 66%, Zn 28%"}, {"frequency_cm-1": 148, "symmetry": "Bu (⊥ b)", "relative_intensity": 4, "raman_active": false, "kinetic_energy": "O 54%, Zn 36%"}, {"frequency_cm-1": 149, "symmetry": "Au (∥ b)", "relative_intensity": 0, "raman_active": false, "kinetic_energy": "O 48%, Zn 29%, Mg 17%"}, {"frequency_cm-1": 153, "symmetry": "Ag", "relative_intensity": null, "raman_active": true, "kinetic_energy": "O 72%, S 28%", "motion": "shifts SO₄ groups"}, {"frequency_cm-1": 157, "symmetry": "Bg", "relative_intensity": null, "raman_active": true, "kinetic_energy": "O 77%, S 23%", "motion": "shifts SO₄ groups"}, {"frequency_cm-1": 159, "symmetry": "Au (∥ b)", "relative_intensity": 0, "raman_active": false, "kinetic_energy": "O 67%, S 23%", "motion": "shifts SO₄ groups"}, {"frequency_cm-1": 165, "symmetry": "Bg", "relative_intensity": null, "raman_active": true, "kinetic_energy": "O 96%", "motion": "turns SO₄ groups"}, {"frequency_cm-1": 170, "symmetry": "Bu (⊥ b)", "relative_intensity": 0, "raman_active": false, "kinetic_energy": "O 49%, Zn 42%"}, {"frequency_cm-1": 187, "symmetry": "Au (∥ b)", "relative_intensity": 8, "raman_active": false, "kinetic_energy": "O 58%, Mg 30%"}, {"frequency_cm-1": 190, "symmetry": "Bg", "relative_intensity": null, "raman_active": true, "kinetic_energy": "O 71%, S 29%", "motion": "shifts SO₄ groups"}, {"frequency_cm-1": 200, "symmetry": "Bu (⊥ b)", "relative_intensity": 1, "raman_active": false, "kinetic_energy": "O 60%, S 23%", "motion": "shifts SO₄ groups"}, {"frequency_cm-1": 200, "symmetry": "Ag", "relative_intensity": null, "raman_active": true, "kinetic_energy": "O 76%, S 24%", "motion": "shifts SO₄ groups"}, {"frequency_cm-1": 216, "symmetry": "Au (∥ b)", "relative_intensity": 0, "raman_active": false, "kinetic_energy": "O 42%, Mg 32%, Zn 20%"}, {"frequency_cm-1": 218, "symmetry": "Bu (⊥ b)", "relative_intensity": 0, "raman_active": false, "kinetic_energy": "O 83%", "motion": "turns SO₄ groups"}, {"frequency_cm-1": 224, "symmetry": "Ag", "relative_intensity": null, "raman_active": true, "kinetic_energy": "O 97%", "motion": "turns SO₄ groups"}, {"frequency_cm-1": 225, "symmetry": "Bg", "relative_intensity": null, "raman_active": true, "kinetic_energy": "O 98%", "motion": "turns SO₄ groups"}, {"frequency_cm-1": 233, "symmetry": "Bu (⊥ b)", "relative_intensity": 19, "raman_active": false, "kinetic_energy": "Mg 76%, O 15%", "motion": "stretches Mg–O"}, {"frequency_cm-1": 235, "symmetry": "Au (∥ b)", "relative_intensity": 4, "raman_active": false, "kinetic_energy": "O 76%", "motion": "turns SO₄ groups"}, {"frequency_cm-1": 241, "symmetry": "Ag", "relative_intensity": null, "raman_active": true, "kinetic_energy": "O 93%", "motion": "turns SO₄ groups"}, {"frequency_cm-1": 255, "symmetry": "Bg", "relative_intensity": null, "raman_active": true, "kinetic_energy": "O 67%, S 33%", "motion": "shifts SO₄ groups"}, {"frequency_cm-1": 265, "symmetry": "Ag", "relative_intensity": null, "raman_active": true, "kinetic_energy": "O 100%", "motion": "turns SO₄ groups"}, {"frequency_cm-1": 307, "symmetry": "Bu (⊥ b)", "relative_intensity": 2, "raman_active": false, "kinetic_energy": "Mg 75%, O 17%", "motion": "stretches Mg–O"}, {"frequency_cm-1": 317, "symmetry": "Au (∥ b)", "relative_intensity": 11, "raman_active": false, "kinetic_energy": "O 42%, Mg 28%, Zn 25%"}, {"frequency_cm-1": 319, "symmetry": "Bg", "relative_intensity": null, "raman_active": true, "kinetic_energy": "O 89%", "motion": "turns SO₄ groups"}, {"frequency_cm-1": 336, "symmetry": "Au (∥ b)", "relative_intensity": 1, "raman_active": false, "kinetic_energy": "Mg 52%, O 29%, Zn 18%"}, {"frequency_cm-1": 339, "symmetry": "Bu (⊥ b)", "relative_intensity": 7, "raman_active": false, "kinetic_energy": "O 53%, Zn 33%"}, {"frequency_cm-1": 396, "symmetry": "Au (∥ b)", "relative_intensity": 3, "raman_active": false, "kinetic_energy": "Mg 57%, O 42%", "motion": "stretches Mg–O"}, {"frequency_cm-1": 414, "symmetry": "Bu (⊥ b)", "relative_intensity": 11, "raman_active": false, "kinetic_energy": "Mg 58%, O 41%", "motion": "stretches Mg–O"}, {"frequency_cm-1": 440, "symmetry": "Ag", "relative_intensity": null, "raman_active": true, "kinetic_energy": "O 99%", "motion": "bends SO₄ groups"}, {"frequency_cm-1": 467, "symmetry": "Bg", "relative_intensity": null, "raman_active": true, "kinetic_energy": "O 99%", "motion": "bends SO₄ groups"}, {"frequency_cm-1": 476, "symmetry": "Au (∥ b)", "relative_intensity": 3, "raman_active": false, "kinetic_energy": "O 78%", "motion": "bends SO₄ groups"}, {"frequency_cm-1": 477, "symmetry": "Bu (⊥ b)", "relative_intensity": 3, "raman_active": false, "kinetic_energy": "O 86%", "motion": "bends SO₄ groups"}, {"frequency_cm-1": 486, "symmetry": "Bg", "relative_intensity": null, "raman_active": true, "kinetic_energy": "O 99%", "motion": "bends SO₄ groups"}, {"frequency_cm-1": 487, "symmetry": "Bu (⊥ b)", "relative_intensity": 3, "raman_active": false, "kinetic_energy": "O 87%", "motion": "bends SO₄ groups"}, {"frequency_cm-1": 489, "symmetry": "Au (∥ b)", "relative_intensity": 0, "raman_active": false, "kinetic_energy": "O 92%", "motion": "bends SO₄ groups"}, {"frequency_cm-1": 496, "symmetry": "Ag", "relative_intensity": null, "raman_active": true, "kinetic_energy": "O 100%", "motion": "bends SO₄ groups"}, {"frequency_cm-1": 587, "symmetry": "Bg", "relative_intensity": null, "raman_active": true, "kinetic_energy": "O 78%, S 22%", "motion": "bends SO₄ groups"}, {"frequency_cm-1": 591, "symmetry": "Ag", "relative_intensity": null, "raman_active": true, "kinetic_energy": "O 75%, S 25%", "motion": "bends SO₄ groups"}, {"frequency_cm-1": 591, "symmetry": "Bu (⊥ b)", "relative_intensity": 8, "raman_active": false, "kinetic_energy": "O 74%, S 25%", "motion": "bends SO₄ groups"}, {"frequency_cm-1": 594, "symmetry": "Au (∥ b)", "relative_intensity": 2, "raman_active": false, "kinetic_energy": "O 74%, S 25%", "motion": "bends SO₄ groups"}, {"frequency_cm-1": 598, "symmetry": "Ag", "relative_intensity": null, "raman_active": true, "kinetic_energy": "O 73%, S 27%", "motion": "bends SO₄ groups"}, {"frequency_cm-1": 603, "symmetry": "Au (∥ b)", "relative_intensity": 3, "raman_active": false, "kinetic_energy": "O 70%, S 27%", "motion": "bends SO₄ groups"}, {"frequency_cm-1": 609, "symmetry": "Bg", "relative_intensity": null, "raman_active": true, "kinetic_energy": "O 75%, S 25%", "motion": "bends SO₄ groups"}, {"frequency_cm-1": 613, "symmetry": "Bu (⊥ b)", "relative_intensity": 0, "raman_active": false, "kinetic_energy": "O 72%, S 24%", "motion": "bends SO₄ groups"}, {"frequency_cm-1": 672, "symmetry": "Ag", "relative_intensity": null, "raman_active": true, "kinetic_energy": "O 75%, S 25%", "motion": "bends SO₄ groups"}, {"frequency_cm-1": 682, "symmetry": "Bu (⊥ b)", "relative_intensity": 17, "raman_active": false, "kinetic_energy": "O 69%, S 26%", "motion": "bends SO₄ groups"}, {"frequency_cm-1": 686, "symmetry": "Bg", "relative_intensity": null, "raman_active": true, "kinetic_energy": "O 82%, S 18%", "motion": "bends SO₄ groups"}, {"frequency_cm-1": 699, "symmetry": "Au (∥ b)", "relative_intensity": 0, "raman_active": false, "kinetic_energy": "O 74%, S 20%", "motion": "bends SO₄ groups"}, {"frequency_cm-1": 996, "symmetry": "Ag", "relative_intensity": null, "raman_active": true, "kinetic_energy": "O 76%, S 24%", "motion": "stretches S–O"}, {"frequency_cm-1": 996, "symmetry": "Bu (⊥ b)", "relative_intensity": 8, "raman_active": false, "kinetic_energy": "O 87%", "motion": "stretches S–O"}, {"frequency_cm-1": 998, "symmetry": "Bg", "relative_intensity": null, "raman_active": true, "kinetic_energy": "O 94%", "motion": "stretches S–O"}, {"frequency_cm-1": 1000, "symmetry": "Au (∥ b)", "relative_intensity": 34, "raman_active": false, "kinetic_energy": "O 85%", "motion": "stretches S–O"}, {"frequency_cm-1": 1037, "symmetry": "Ag", "relative_intensity": null, "raman_active": true, "kinetic_energy": "O 73%, S 27%", "motion": "stretches S–O"}, {"frequency_cm-1": 1054, "symmetry": "Au (∥ b)", "relative_intensity": 68, "raman_active": false, "kinetic_energy": "O 64%, S 36%", "motion": "stretches S–O antisymmetrically"}, {"frequency_cm-1": 1085, "symmetry": "Bu (⊥ b)", "relative_intensity": 10, "raman_active": false, "kinetic_energy": "O 62%, S 38%", "motion": "stretches S–O antisymmetrically"}, {"frequency_cm-1": 1099, "symmetry": "Ag", "relative_intensity": null, "raman_active": true, "kinetic_energy": "O 64%, S 36%", "motion": "stretches S–O antisymmetrically"}, {"frequency_cm-1": 1105, "symmetry": "Bg", "relative_intensity": null, "raman_active": true, "kinetic_energy": "O 57%, S 43%", "motion": "stretches S–O antisymmetrically"}, {"frequency_cm-1": 1114, "symmetry": "Bu (⊥ b)", "relative_intensity": 100, "raman_active": false, "kinetic_energy": "O 63%, S 36%", "motion": "stretches S–O antisymmetrically"}, {"frequency_cm-1": 1139, "symmetry": "Au (∥ b)", "relative_intensity": 11, "raman_active": false, "kinetic_energy": "O 61%, S 39%", "motion": "stretches S–O antisymmetrically"}, {"frequency_cm-1": 1182, "symmetry": "Bu (⊥ b)", "relative_intensity": 80, "raman_active": false, "kinetic_energy": "O 61%, S 39%", "motion": "stretches S–O antisymmetrically"}, {"frequency_cm-1": 1195, "symmetry": "Bg", "relative_intensity": null, "raman_active": true, "kinetic_energy": "O 59%, S 41%", "motion": "stretches S–O antisymmetrically"}, {"frequency_cm-1": 1207, "symmetry": "Au (∥ b)", "relative_intensity": 2, "raman_active": false, "kinetic_energy": "O 58%, S 42%", "motion": "stretches S–O antisymmetrically"}, {"frequency_cm-1": 1208, "symmetry": "Ag", "relative_intensity": null, "raman_active": true, "kinetic_energy": "O 60%, S 40%", "motion": "stretches S–O antisymmetrically"}, {"frequency_cm-1": 1240, "symmetry": "Bg", "relative_intensity": null, "raman_active": true, "kinetic_energy": "O 57%, S 43%", "motion": "stretches S–O antisymmetrically"}]}}, "structure": {"cell": {"a": 4.77, "b": 8.606, "c": 8.081, "beta": 124.26}, "sites": [["Mg", "2a", 0, 0, 0], ["Zn", "2d", 0.5, 0, 0.5], ["S", "4e", 0.2817, 0.1784, 0.7535], ["O", "4e", -0.0063, 0.1248, 0.7611], ["O", "4e", 0.2334, 0.1218, 0.5674], ["O", "4e", 0.2898, 0.1473, 0.2461], ["O", "4e", 0.399, 0.6276, 0.5671]], "relaxed_in": "r²SCAN", "starting_structure": "a guess, made by putting other elements into another crystal's structure, and relaxing or resizing it with learned potentials"}, "ground_state": {"method": "r²SCAN", "program": "dft", "energy_above_hull_meV_per_atom": 2, "magnetic_order": "none"}, "notes_on_the_results": {"notes": ["The second strongest line, at 1182 cm⁻¹, is 80% as strong as the strongest, so a small error could make them change places. No line or strength counts as a value, since the structure is unstable.", "The Born charges, as means over directions and each element's atoms, are 2.31 for Mg, 2.50 for Zn, 3.75 for S and −1.54 for O. A line's dipole needn't follow from the mean Born charges, since their principal values run from −2.71 to −0.92 for O.", "An imaginary frequency means that in r²SCAN the crystal would distort along that vibration. Moving the atoms along the vibration at 45i cm⁻¹ would lower the space group to P2_1."]}, "run_times": {"this_property": ["r²SCAN DFPT Γ-point phonons, permittivity and Born charges with their ground state (24 atoms, 36 k-points, further k-points of its own for the field's response): 84 s on 16 vCPUs (Intel Xeon)."]}}